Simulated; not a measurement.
{"series": "Single impacts of Ar at 50 eV on a monolayer of MoS₂, at 75° from the normal", "what_changes": "the aim, and with it the azimuth", "about": "These values are gathered from the members' own records, and the series may have further members that aren't given here. A pair of members is compared in the methods that have both. The methods disagree on it if two put it in opposite orders, each by more than any stated margin, and it's otherwise too close to tell if one is within that margin. Signs are counted likewise. A percentage is null where the mean size is within the margin. Agreement between methods doesn't show that they're right.", "quantities": [{"quantity": "the share of its energy that the projectile takes away, in %", "methods_and_checks": ["Each value is from one trajectory of a neutral atom into a slab at rest, by Born–Oppenheimer dynamics in VASP in the functional that is named. It hasn't been checked against measurements. The periodic cells are small, which can change what leaves and the damage. Such cells were tested against much larger ones with Ar, on a learned potential. Where either cell lost an atom off its top, both lost as many in about 70%. The counts of broken bonds differed by 28% of their mean. Bonds are judged by distance."], "members": [{"member": "point 1 of an evenly scattered sequence", "note": "In r²SCAN: The Ar is reflected, and keeps 45.22 eV (90.4% of its energy). Nothing else leaves within 227 fs. No bond is left broken or new.", "r²SCAN": 90.4}, {"member": "point 2 of an evenly scattered sequence", "note": "In r²SCAN: The Ar is reflected, and keeps 46.73 eV (93.5% of its energy). Nothing else leaves within 188 fs. No bond is left broken or new. Its own record lists a doubt.", "r²SCAN": 93.5}]}, {"quantity": "the projectile's greatest depth beneath the host's highest atom, in Å", "methods_and_checks": ["Each value is from one trajectory of a neutral atom into a slab at rest, by Born–Oppenheimer dynamics in VASP in the functional that is named. It hasn't been checked against measurements."], "members": [{"member": "point 1 of an evenly scattered sequence", "r²SCAN": -1.71}, {"member": "point 2 of an evenly scattered sequence", "note": "Its own record lists a doubt.", "r²SCAN": -1.84}]}, {"quantity": "the greatest kinetic energy of any of the slab's atoms, in eV", "methods_and_checks": ["Each value is from one trajectory of a neutral atom into a slab at rest, by Born–Oppenheimer dynamics in VASP in the functional that is named. It hasn't been checked against measurements."], "members": [{"member": "point 1 of an evenly scattered sequence", "r²SCAN": 2.4}, {"member": "point 2 of an evenly scattered sequence", "note": "Its own record lists a doubt.", "r²SCAN": 1.33}]}, {"quantity": "the potential energy at the step with the greatest force on the projectile, in eV", "methods_and_checks": ["Single points in VASP on structures from one r²SCAN trajectory for each member, counted from the slab at rest and the projectile far away. All the methods share those structures, and what an impact leaves is partly chance, so their agreement doesn't make a jump between members a trend. No such energy has been checked against a measurement."], "members": [{"member": "point 1 of an evenly scattered sequence", "r²SCAN": 6.12, "r²SCAN+rVV10": 5.98, "PBEsol": 5.58, "RPBE": 6.43}, {"member": "point 2 of an evenly scattered sequence", "note": "Its own record lists a doubt.", "r²SCAN": 4.07, "r²SCAN+rVV10": 3.94, "PBEsol": 3.66, "RPBE": 4.32}], "agreement": {"margin": 0.2, "all methods": {"on_each_member's_sign": {"agree": 2, "disagree": 0}, "on_each_pair's_order": {"agree": 1, "disagree": 0}}, "r²SCAN+rVV10 against r²SCAN": {"on_each_member's_sign": {"agree": 2, "disagree": 0}, "on_each_pair's_order": {"agree": 1, "disagree": 0}, "mean_difference": -0.135, "mean_absolute_difference_as_percent_of_the_mean_size": 2.6, "mean_absolute_difference_in_changes_between_members_as_percent_of_their_mean_size": 0.5}, "PBEsol against r²SCAN": {"on_each_member's_sign": {"agree": 2, "disagree": 0}, "on_each_pair's_order": {"agree": 1, "disagree": 0}, "mean_difference": -0.475, "mean_absolute_difference_as_percent_of_the_mean_size": 9.3, "mean_absolute_difference_in_changes_between_members_as_percent_of_their_mean_size": 6.3}, "RPBE against r²SCAN": {"on_each_member's_sign": {"agree": 2, "disagree": 0}, "on_each_pair's_order": {"agree": 1, "disagree": 0}, "mean_difference": 0.28, "mean_absolute_difference_as_percent_of_the_mean_size": 5.5, "mean_absolute_difference_in_changes_between_members_as_percent_of_their_mean_size": 2.9}}}]}